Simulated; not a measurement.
{"material": "amorphous Si₅₀Mg₃₁Ti₁₀Y₉ oxynitride with 32% N", "family": "silicate, aluminate and oxynitride glasses", "design": {"Al": 0, "Mg": 31, "Sr": 0, "La": 0, "Y": 9, "Sc": 0, "Ta": 0, "Ti": 10, "nitrogen": 32}, "nominal_atomic_percent": {"Si": 20.68, "Mg": 12.82, "Ti": 4.13, "Y": 3.72, "O": 39.88, "N": 18.77}, "method": "One small cell of this glass, which a learned potential quenched from the melt. r²SCAN in the DFT code relaxed the atoms without spin, in a cell whose volume the potential had set, and HSE06 was run on the result. A gap lies between a cell's highest filled and lowest empty levels at Γ, so tail and defect states count. The formation energy is from the elements' crystals and O₂ and N₂ molecules, with no correction. The quench is many orders of magnitude faster than any real melt's, and the glass has no hydrogen or pores, so a deposited film may be denser or lighter. This composition may crystallise, unmix or lose nitrogen when it is really melted.", "check_against_measurements": "None of these values has been checked against measurements.", "atoms_in_the_cell": {"Mg": 10, "N": 15, "O": 32, "Si": 17, "Ti": 3, "Y": 3}, "shows_crystalline_order": false, "formation_energy_ev_per_atom": -2.389, "r2scan_gap_ev": 2.86, "hse06_gap_ev": 3.969, "relaxation": {"converged": true, "steps": 9, "energy_change_ev": -0.16, "largest_force_left_ev_per_angstrom": 0.041}, "structure_from_the_learned_potential": {"cubic_cell_side_angstrom": 9.988, "positions_angstrom": {"Mg": [[7.763, 9.3, 2.743], [2.472, 9.177, 9.613], [2.57, 4.12, 5.032], [5.024, 9.702, 7.554], [7.641, 6.621, 8.673], [7.716, 2.568, 7.883], [9.694, 4.358, 9.642], [6.923, 4.575, 0.817], [9.561, 7.406, 0.46], [2.308, 0.626, 3.319]], "N": [[7.92, 0.548, 1.14], [3.604, 6.667, 1.452], [7.948, 5.189, 7.321], [5.225, 6.317, 6.852], [6.396, 6.09, 2.156], [3.105, 5.614, 8.764], [6.576, 0.278, 8.698], [6.859, 5.115, 4.735], [5.068, 1.207, 1.116], [3.152, 3.176, 6.895], [5.678, 8.758, 1.338], [6.786, 0.763, 4.137], [0.445, 2.216, 0.841], [1.041, 3.424, 8.414], [4.468, 6.603, 4.083]], "O": [[5.625, 6.506, 9.57], [4.532, 3.576, 4.703], [8.028, 9.182, 6.623], [8.55, 2.563, 5.936], [5.259, 8.817, 5.684], [1.459, 7.548, 9.927], [4.281, 9.975, 3.569], [1.944, 0.874, 8.733], [0.935, 2.964, 4.753], [2.865, 9.658, 1.527], [5.943, 3.529, 6.926], [1.519, 5.201, 6.447], [7.834, 7.844, 4.463], [7.988, 3.058, 9.984], [1.92, 0.027, 5.232], [8.822, 7.746, 2.186], [0.278, 7.969, 5.651], [4.849, 1.229, 6.026], [2.976, 7.689, 6.048], [8.574, 8.337, 8.983], [2.078, 7.889, 3.624], [3.092, 2.849, 0.16], [9.133, 1.007, 8.052], [1.241, 5.156, 0.834], [9.285, 0.064, 4.365], [4.024, 8.265, 8.508], [5.153, 3.795, 1.836], [9.418, 5.263, 3.541], [8.473, 5.748, 0.203], [2.329, 5.224, 3.439], [8.67, 2.637, 2.66], [2.966, 2.364, 2.651]], "Si": [[8.15, 9.7, 8.2], [4.414, 6.672, 8.366], [4.423, 9.816, 1.889], [1.797, 8.392, 5.175], [8.76, 1.989, 1.073], [6.415, 0.311, 0.42], [5.375, 0.232, 4.779], [4.616, 2.883, 6.188], [2.27, 4.416, 7.699], [5.331, 7.047, 1.192], [1.626, 2.26, 9.594], [4.522, 7.307, 5.604], [2.341, 6.203, 0.256], [3.047, 6.629, 3.126], [8.856, 8.762, 5.313], [4.077, 2.597, 1.457], [6.526, 5.097, 6.438]], "Ti": [[8.321, 1.721, 4.308], [5.45, 4.954, 3.565], [8.055, 6.426, 3.187]], "Y": [[9.452, 4.685, 5.689], [0.991, 1.63, 6.717], [0.893, 3.741, 2.59]]}}, "structure_relaxed_by_dft": {"cubic_cell_side_angstrom": 9.988, "positions_angstrom": {"Mg": [[7.645, 9.287, 2.696], [2.442, 9.157, 9.62], [2.565, 4.148, 5.049], [4.986, 9.718, 7.573], [7.651, 6.624, 8.682], [7.779, 2.659, 7.857], [9.687, 4.362, 9.652], [6.916, 4.55, 0.811], [9.557, 7.432, 0.456], [2.328, 0.601, 3.279]], "N": [[7.926, 0.526, 1.114], [3.61, 6.65, 1.468], [7.945, 5.132, 7.368], [5.226, 6.328, 6.88], [6.418, 6.085, 2.171], [3.096, 5.61, 8.774], [6.555, 0.281, 8.689], [6.847, 5.138, 4.767], [5.057, 1.183, 1.094], [3.159, 3.204, 6.873], [5.689, 8.74, 1.345], [6.795, 0.737, 4.122], [0.475, 2.166, 0.835], [1.026, 3.417, 8.407], [4.449, 6.587, 4.122]], "O": [[5.627, 6.494, 9.585], [4.539, 3.592, 4.673], [7.984, 9.077, 6.669], [8.528, 2.632, 5.905], [5.263, 8.825, 5.701], [1.457, 7.524, 9.952], [4.298, 9.959, 3.553], [1.943, 0.854, 8.706], [0.927, 3.005, 4.777], [2.874, 9.628, 1.523], [5.939, 3.524, 6.909], [1.516, 5.21, 6.469], [7.854, 7.906, 4.427], [8.031, 3.056, 0.002], [1.947, 0.025, 5.186], [8.833, 7.803, 2.175], [0.278, 7.989, 5.653], [4.827, 1.233, 6.009], [2.966, 7.709, 6.059], [8.566, 8.357, 9.011], [2.064, 7.861, 3.624], [3.096, 2.815, 0.137], [9.102, 1.002, 7.985], [1.257, 5.111, 0.831], [9.335, 0.178, 4.588], [4.015, 8.266, 8.535], [5.156, 3.798, 1.764], [9.391, 5.282, 3.513], [8.477, 5.759, 0.222], [2.318, 5.209, 3.434], [8.71, 2.591, 2.661], [2.98, 2.352, 2.638]], "Si": [[8.127, 9.701, 8.203], [4.404, 6.668, 8.391], [4.431, 9.798, 1.871], [1.797, 8.395, 5.16], [8.785, 1.956, 1.062], [6.42, 0.321, 0.403], [5.37, 0.231, 4.777], [4.609, 2.9, 6.154], [2.261, 4.407, 7.707], [5.338, 7.023, 1.209], [1.634, 2.244, 9.568], [4.514, 7.315, 5.628], [2.337, 6.178, 0.272], [3.044, 6.609, 3.129], [8.846, 8.783, 5.352], [4.085, 2.596, 1.437], [6.531, 5.089, 6.473]], "Ti": [[8.303, 1.738, 4.33], [5.478, 4.98, 3.589], [8.098, 6.488, 3.137]], "Y": [[9.474, 4.74, 5.68], [0.955, 1.639, 6.658], [0.922, 3.691, 2.586]]}}, "run_times": ["a learned potential's quench at 7 K/ps in LAMMPS, 4 melts to a run, 4 runs (399 to 401 atoms): 3,083 to 6,578 s each on 4 vCPUs (AMD EPYC).", "a learned potential's quench of 6 small cells in LAMMPS (80 atoms): 399 s on 4 vCPUs (AMD EPYC).", "r²SCAN relaxation, 6 runs (79 to 80 atoms): 25 to 108 s each on 16 vCPUs (Intel Xeon).", "r²SCAN single point, 6 runs (79 to 80 atoms): 6 to 28 s each on 16 vCPUs (Intel Xeon).", "HSE06 single point, 6 runs (79 to 80 atoms): 18 to 34 s each on 16 vCPUs (Intel Xeon)."]}